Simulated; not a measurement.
{"formula": "KHg2F8", "space_group": "P-1", "property": "magnetic ground state among collinear orders", "method": {"name": "r²SCAN", "program": "dft", "known_error": "On oxides and halides that come out as metals without a U in our tests, it told rightly whether a magnet has a net moment or is an antiferromagnet in 25 of 44, and gave moments to 32 of 38 that have no magnetic order. Its competing phases and elements may have used any of our builds. Put on one zero, their energies agreed within 0.13 meV per atom in nine of ten, but about one magnetic run in fifty ended in another state."}, "notes": ["The moments are spins alone, and a site's is that within a sphere whose radius is about 0.4 of its atom's shortest bond.", "A label such as F1 counts that element's sites, in the structure's order.", "The values with spin–orbit coupling rest on a further run, with no atom moved and the spins started along c. All the others leave it out.", "Without a U, r²SCAN can turn an insulating oxide or halide with moments into a metal.", "r²SCAN can give a metal moments that are too large, or that the real one lacks, and can choose the wrong order."], "caution": "Some of these results are doubtful; see the notes after them.", "values": {"magnetic_order": "antiferromagnetic", "kind_of_order_is_decided_in_this_method": true, "net_moment_μB_per_formula_unit": 0.0, "site_moments_μB": {"Hg": [0.16, -0.16], "F1": [0.09, -0.09], "F2": [0.07, -0.07], "F3": [0.07, -0.07], "F4": [0.07, -0.07]}, "with_spin_orbit": {"sizes_of_spin_moments_μB": {"Hg": 0.16}}, "without_it_on_the_same_k_points": {"sizes_of_spin_moments_μB": {"Hg": 0.16}}, "list_of_orders": [{"order": "the ground state's order (spins opposed in all of the Hg–Hg pairs at 3.73 Å, none at 3.87 Å and all at 4.34 Å)", "energy_meV_per_magnetic_atom": -2.5}, {"order": "spins opposed in none of the Hg–Hg pairs at 3.73 Å, all at 3.87 Å and none at 4.34 Å", "energy_meV_per_magnetic_atom": -2.4}, {"order": "spins opposed in none of the Hg–Hg pairs at 3.73 Å, none at 3.87 Å and all at 4.34 Å", "energy_meV_per_magnetic_atom": -1.0}, {"order": "spins opposed in all of the Hg–Hg pairs at 3.73 Å, all at 3.87 Å and none at 4.34 Å", "energy_meV_per_magnetic_atom": -0.6}, {"order": "parallel spins", "energy_meV_per_magnetic_atom": 0}]}, "structure": {"cell": {"a": 4.347, "b": 6.549, "c": 6.629, "alpha": 62.14, "beta": 86.9, "gamma": 83.48}, "sites": [["K", "1a", 0, 0, 0], ["Hg", "2i", 0.4232, 0.3322, 0.3118], ["F", "2i", 0.0575, 0.2731, 0.5127], ["F", "2i", 0.2123, 0.6206, 0.895], ["F", "2i", 0.3939, 0.0393, 0.2921], ["F", "2i", 0.4443, 0.6501, 0.2758]], "relaxed_in": "r²SCAN", "starting_structure": "a guess, made by putting other elements into another crystal's structure, and relaxing or resizing it with learned potentials"}, "ground_state": {"method": "r²SCAN", "program": "dft", "energy_above_hull_meV_per_atom": 7}, "notes_on_the_results": {"notes": ["By their coarse meshes of k-points, the list's energies can be several meV off.", "The crystal's relaxation began in space group P1 with 11 atoms in the primitive cell, and ended within 0.03 Å of the higher symmetry of space group P-1.", "Spins are opposed in all of the Hg–Hg pairs at 3.73 Å and in none at 3.87 Å. The spins form (101) layers 1.6 to 1.8 Å apart, two up and two down.", "This is the lowest state found from 17 collinear starts. The list's distances and energies, per Hg, are from rougher runs with fewer k-points, on the structure relaxed from parallel spins. With the two compared states relaxed and with the full k-points, this state lies 4.4 meV per Hg below parallel spins. The list leaves out further states, from +0.1 up.", "The ground state's Fermi level lies about 0.3 eV above a gap of about 1.1 eV, with 2 electrons between them for every 22 atoms."]}}